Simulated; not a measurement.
{"formula": "ZrNi6Al", "space_group": "P4/mmm", "property": "Bader charges", "method": {"name": "r²SCAN, with Bader's analysis of the density", "program": "our DFT code", "known_error": "In our tests on over 100 crystals, our DFT code's and VASP's mean charges of an element differed by 0.01 e in the median, and by about 0.3 e at most, in perchlorates, where our DFT code's match a calculation with all the electrons."}, "notes": ["Sites are numbered by element in the order of the structure's list, and are given only where an element's atoms differ by 0.05 e or more.", "A Bader charge is not an oxidation state: in a salt it's usually smaller, and in an alloy it also counts how the atoms share the space.", "Our own script averages the atoms' charges, and gives any maximum of the density on a bond between two like atoms of a non-metal or metalloid to those atoms.", "Electrons between the atoms, as in an electride, count as an atom's unless the density has a maximum there."], "caution": "The crystal's structure or ground state is in some doubt; see the notes after the results.", "values": {"mean_charges_e": {"Zr": 1.58, "Ni": -0.59, "Al": 1.98}, "charges_of_unlike_sites_e": {"Ni1": -0.53, "Ni2": -0.48, "Ni3": -0.64}, "mean_basin_volumes_Å3": {"Zr": 11.8, "Ni": 13.0, "Al": 5.3}}, "structure": {"cell": {"a": 3.665, "c": 7.07}, "sites": [["Zr", "1a", 0, 0, 0], ["Ni", "1c", 0.5, 0.5, 0], ["Ni", "1d", 0.5, 0.5, 0.5], ["Ni", "4i", 0, 0.5, 0.2661], ["Al", "1b", 0, 0, 0.5]], "relaxed_in": "r²SCAN", "starting_structure": "a guess, made by putting other elements into another crystal's structure, and relaxing or resizing it with learned potentials"}, "ground_state": {"method": "r²SCAN", "program": "our DFT code", "energy_above_hull_meV_per_atom": 10, "magnetic_order": "ferromagnetic"}, "notes_on_the_results": {"notes": ["The remaining notes are on the crystal's structure and ground state.", "DFT often gives a metal weak moments that the real one lacks, so this one's may not be real."]}, "run_times": {"this_property": ["Our DFT code, r²SCAN single point with Bader charges (8 atoms, 968 k-points, spin-polarised): 87 s on 4 vCPUs (AMD EPYC)."]}}